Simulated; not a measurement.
{"material": "P6₃/mmc RhTe(10-11) on R-3m MgCN₂(11-20)", "family": "metals on semiconductors and insulators", "design": {"substrate": "MgCN2", "film": "RhTe", "fit": 1}, "method": "One abrupt interface between two stoichiometric slabs in vacuum, at 0 K, with the film strained to the substrate. Indices are on the axes of each space group's standard setting. Each crystal was relaxed beforehand in r²SCAN+rVV10 in VASP. The learned potential PET-MAD ranked its faces and endings, and with D3 chose the arrangement, and but for magnetic metals and some other magnets set the film's thinning and inner displacements and each slab's far face, which DFT holds as they are. r²SCAN+rVV10 in our DFT code (PAW, 480 eV, dipole correction) relaxed up to 6 Å on each side of the interface, and the same atoms of each slab alone, for up to three pairs of endings. The values are those of the pair with the highest work of separation less the cost of its two cuts, which is the potential's less what the bare slabs gain in DFT. Band edges are those of the unstrained bulk crystals in HSE06, plus any spin–orbit shift from r²SCAN in VASP, lined up by the atoms' potentials in each slab's middle, and followed to the interface along any field there.", "check_against_measurements": {"summary": "The barriers were compared with published measurements on 249 pairs, whatever face was measured and with a pair's two barriers related by its measured gap, and were 0.45 eV off for electrons and 0.53 for holes (root mean square), with the largest misses on wide gaps. Their differences between two substrates under one metal beat predicting none, though for electrons only narrowly without the gaps of over 5 eV, but those between two metals on one substrate didn't: they were 0.44 eV off against 0.38, though 70% of those measured at 0.2 eV or more had the right sign. The works were compared with those of 62 pairs, mostly from liquid drops on ceramics or glass and then raised by 28% (the median by which the solid metals' calculated surface energies exceed their liquids' measured surface tensions), and were 0.76 J/m² too high on average, most of all on nitrides, SiC and diamond, and their differences were worse than predicting none (1.04 against 0.54 J/m²). The dipole is unchecked. Where two metals' barriers were calculated to differ by 0.65 eV or more, the measured difference was typically a third of that, so a ranking of metals is the calculation's, and may not hold in real contacts. The 25 electron barriers that were calculated at 0.6 eV or less, with 1.5 eV or more for holes, were 0.5 eV too low on average. About a fifth of the library was added after this comparison: most of its magnets, ordered alloys and semimetals, every crystal of over 24 atoms, and those with Pr, Nd or a noble gas. Eleven electron barriers with those metals, seven of them Cr's, were then 0.77 eV off, or 0.43 without Cr on BN, which was 2.2 eV too low. Three more were stopped unfinished.", "properties": {"electron barrier": {"bar": "missed, with an error in a change of substrate of 0.63 eV, against a bar of 0.40 and 1.31 for predicting no change", "least_change_taken_as_resolved": "0.65 eV"}, "hole barrier": {"bar": "missed, with an error in a change of substrate of 0.80 eV, against a bar of 0.40 and 1.71 for predicting no change", "least_change_taken_as_resolved": "0.8 eV"}}, "failed": {"a barrier's change between two metals on one substrate": "an error of 0.44 eV, against a bar of 0.40 and 0.38 for predicting no change", "work of separation": "an error in a change of 1.04 J/m², against a bar of 0.45 and 0.54 for predicting no change"}}, "known_limit": "Against measurements of liquid metals on crystals with a gap, this method's works of separation did worse than predicting no change. They are those of ideal, clean faces, and can be many times the measured ones, above all on diamond, SiC and nitrides. Our DFT code often warns that a k-mesh, which is shifted off Γ, lacks the crystal's symmetry. For 107 bulk crystals with that warning, the HSE06 gaps were within 0.1 eV of VASP's. Its effect on the slabs is untested.", "warnings": ["Nothing tests how far the two crystals would react in time, or whether this interface could be grown. Other faces, endings or oxygen contents can give very different values."], "caution": "Some of these results are doubtful; see the notes after them.", "substrate": {"formula": "MgCN2", "space_group": "R-3m", "lattice_lengths_A": [3.243, 3.243, 14.116], "face": "(11-20)", "cells_in_the_ending": 1, "outer_planes_before_relaxing": "MgCN₂, MgCN₂ at 1.6 Å", "on_the_relaxed_bare_face": "each element's outermost atom lies at a depth of 0.0 Å for C, 0.0 Å for N and 0.3 Å for Mg", "hse06_gap_eV": 5.03, "r2scan_rvv10_gap_without_spin_orbit_coupling_eV": 4.21, "spin_orbit_coupling_included": false, "bare_ionisation_energy_eV": 6.03, "bare_electron_affinity_eV": 1.01}, "film": {"formula": "RhTe", "space_group": "P6_3/mmc", "lattice_lengths_A": [4.006, 4.006, 5.693], "face": "(10-11)", "cells_in_the_ending": 1, "outer_planes_before_relaxing": "Rh, RhTe at 1.4 Å, Te at 1.7 Å, Rh at 3.0 Å", "on_the_relaxed_bare_face": "each element's outermost atom lies at a depth of 0.0 Å for Te and 1.3 Å for Rh", "note": "The lattice lengths are the unstrained crystal's, and the bare levels the strained film's.", "bare_work_function_eV": 4.53}, "fit": "4 cells of RhTe(10-11) on 4 of MgCN₂(11-20), with [01-1-1] along [4-40-1], in 105.7 Å² and 256 atoms; the film is strained by +1.4% and −2.4% in the plane and +0.9% along its normal", "values": {"electron_barrier_eV": 2.92, "hole_barrier_eV": 2.11, "work_of_separation_J_per_m2": 0.28, "shortest_distance_across_A": 2.18, "interface_dipole_eV": 0.6}, "standard_errors": {}, "definitions": {"electron_barrier_eV": "The substrate's conduction edge less the Fermi level.", "hole_barrier_eV": "The Fermi level less the substrate's valence edge.", "work_of_separation_J_per_m2": "The energy to part the interface into two relaxed slabs, with the film still strained.", "shortest_distance_across_A": "The shortest distance between an atom of the substrate and one of the film.", "interface_dipole_eV": "How far joining raises the film's levels against the substrate's, from where a common vacuum level puts them."}, "search": ["the learned potential PET-MAD, with D3's dispersion, relaxed 32 placings of 2 pairs of endings, and has a work of separation of 0.65 J/m² for this one", "MgCN₂ ends, before relaxing and in one cell of its face, in MgCN₂, MgCN₂ at 1.6 Å", "RhTe ends, before relaxing and in one cell of its face, in Rh, RhTe at 1.4 Å, Te at 1.7 Å, Rh at 3.0 Å"], "other_endings": ["in the same DFT with RhTe ending in RhTe, Te at 0.5 Å, Rh at 1.7 Å, RhTe at 3.1 Å, which ranks 0.28 J/m² behind: electron barrier 3.25 eV, hole barrier 1.78 eV, dipole +0.54 eV and work of separation 0.34 J/m², with a bare work function of 4.79 eV for RhTe and Rh–N nearest across (its joined cell's furthest atom, of Rh, moved 0.43 Å)"], "bonding": "shortest distance across 2.18 Å (Rh–N, the film's atom first); contacts within 1.17 times their covalent radii and 0.7 Å of both atoms' shortest: Rh–N 3.8 per nm² at 2.18–2.24 Å, Rh–Mg 2.8 per nm² at 2.63–3.18 Å, Te–Mg 0.9 per nm² at 3.08 Å", "structure": {"cell_A": [[-7.141, 5.219, 0.0], [-5.975, -10.438, 0.0], [0.0, 0.0, 44.8]], "symbols": "Mg C N N Mg C N N Mg C N N Mg C N N Mg C N N Mg C N N Mg C N N Mg C N N Mg C N N Mg C N N Mg C N N Mg C N N Mg C N N Mg C N N Mg C N N Mg C N N Mg C N N Mg C N N Mg C N N Mg C N N Mg C N N Mg C N N Mg C N N Mg C N N Mg C N N Mg C N N Mg C N N Mg C N N Mg C N N Mg C N N Mg C N N Mg C N N Mg C N N Mg C N N Mg C N N Mg C N N Mg C N N Mg C N N Mg C N N Mg C N N Mg C N N Mg C N N Mg C N N Mg C N N Mg C N N Mg C N N Mg C N N Mg C N N Te Rh Te Rh Te Rh Te Rh Te Rh Te Rh Te Rh Te Rh Te Rh Te Rh Te Rh Te Rh Te Rh Te Rh Te Rh Te Rh Te Rh Te Rh Te Rh Te Rh Te Rh Te Rh Te Rh Te Rh Te Rh Te Rh Te Rh Te Rh Te Rh Te Rh Te Rh Te Rh", "substrate_atoms": 192, "positions_from_the_learned_potential_A": [[-4.02, -2.61, 7.54], [-7.59, -0.0, 7.26], [-4.48, -4.57, 7.29], [-8.63, -0.65, 7.29], [-5.06, 0.0, 8.81], [-6.55, -2.61, 8.96], [-5.45, -2.1, 8.97], [-7.66, -3.12, 8.97], [-4.02, -2.61, 10.6], [-7.6, -0.0, 10.56], [-4.39, -4.75, 10.55], [-8.73, -0.47, 10.55], [-5.06, -0.0, 12.19], [-6.56, -2.61, 12.19], [-5.42, -2.16, 12.19], [-7.7, -3.06, 12.19], [-4.03, -2.61, 13.81], [-7.6, -0.0, 13.81], [-4.38, -4.77, 13.81], [-8.73, -0.45, 13.81], [-5.06, -0.0, 15.43], [-6.56, -2.61, 15.43], [-5.42, -2.16, 15.43], [-7.7, -3.06, 15.43], [-4.03, -2.61, 17.05], [-7.6, -0.0, 17.05], [-4.38, -4.77, 17.05], [-8.73, -0.45, 17.05], [-5.06, -0.0, 18.67], [-6.56, -2.61, 18.67], [-5.42, -2.16, 18.67], [-7.7, -3.06, 18.67], [-4.02, -2.61, 20.29], [-7.6, 0.0, 20.31], [-4.38, -4.77, 20.32], [-8.73, -0.46, 20.31], [-5.07, 0.01, 21.87], [-6.55, -2.61, 21.93], [-5.43, -2.15, 21.91], [-7.68, -3.08, 21.96], [-4.01, -2.61, 23.56], [-7.59, 0.02, 23.58], [-4.37, -4.74, 23.61], [-8.69, -0.52, 23.6], [-7.99, -5.26, 24.98], [-6.51, -2.58, 25.09], [-5.48, -1.96, 25.0], [-7.57, -3.22, 25.16], [-6.09, 2.61, 7.54], [-2.53, -0.0, 7.26], [-6.55, 0.65, 7.29], [-3.56, -0.65, 7.29], [-13.11, -5.22, 8.81], [-8.63, 2.61, 8.96], [-7.53, 3.12, 8.97], [-2.59, -3.12, 8.97], [-6.1, 2.61, 10.6], [-2.53, -0.0, 10.56], [-6.47, 0.47, 10.55], [-3.66, -0.47, 10.55], [-7.14, 5.22, 12.19], [-8.63, 2.61, 12.19], [-7.5, 3.06, 12.19], [-2.63, -3.06, 12.19], [-6.1, 2.61, 13.81], [-2.53, -0.0, 13.81], [-6.46, 0.45, 13.81], [-3.67, -0.45, 13.81], [-7.14, 5.22, 15.43], [-8.63, 2.61, 15.43], [-7.5, 3.06, 15.43], [-2.63, -3.06, 15.43], [-6.1, 2.61, 17.05], [-2.53, -0.0, 17.05], [-6.46, 0.45, 17.05], [-3.67, -0.45, 17.05], [-7.14, 5.22, 18.67], [-8.63, 2.61, 18.67], [-7.5, 3.06, 18.67], [-2.63, -3.06, 18.67], [-6.1, 2.62, 20.29], [-2.53, 0.0, 20.3], [-6.47, 0.46, 20.3], [-3.67, -0.45, 20.29], [-5.97, -10.42, 21.88], [-1.5, -2.6, 21.95], [-7.51, 3.1, 21.98], [-2.62, -3.08, 21.92], [-6.09, 2.65, 23.59], [-2.54, 0.02, 23.52], [-6.5, 0.56, 23.56], [-3.65, -0.47, 23.5], [-10.07, -0.01, 25.14], [-1.5, -2.58, 25.18], [-7.57, 3.25, 25.27], [-2.53, -3.18, 25.05], [-7.01, -7.83, 7.54], [-10.58, -5.22, 7.26], [-1.49, 0.65, 7.29], [-11.61, -5.87, 7.29], [-8.04, -5.22, 8.81], [-9.54, -7.83, 8.96], [-8.44, -7.31, 8.97], [-4.67, 2.09, 8.97], [-7.01, -7.83, 10.6], [-10.58, -5.22, 10.56], [-1.4, 0.47, 10.55], [-11.71, -5.69, 10.55], [-8.05, -5.22, 12.19], [-3.57, 2.61, 12.19], [-8.41, -7.38, 12.19], [-4.71, 2.16, 12.19], [-7.01, -7.83, 13.81], [-10.58, -5.22, 13.81], [-1.39, 0.45, 13.81], [-11.72, -5.67, 13.81], [-8.05, -5.22, 15.43], [-3.57, 2.61, 15.43], [-8.41, -7.38, 15.43], [-4.71, 2.16, 15.43], [-7.01, -7.83, 17.05], [-10.58, -5.22, 17.05], [-1.39, 0.45, 17.05], [-11.72, -5.67, 17.05], [-8.05, -5.22, 18.67], [-3.57, 2.61, 18.67], [-8.41, -7.38, 18.67], [-4.71, 2.16, 18.67], [-7.01, -7.82, 20.29], [-10.59, -5.22, 20.31], [-1.4, 0.46, 20.3], [-11.72, -5.67, 20.3], [-8.03, -5.22, 21.87], [-9.56, -7.82, 21.92], [-8.42, -7.36, 21.95], [-4.72, 2.17, 21.91], [-7.0, -7.82, 23.52], [-10.58, -5.22, 23.58], [-1.42, 0.52, 23.54], [-11.71, -5.66, 23.57], [-5.06, 0.05, 24.99], [-9.42, -7.86, 25.17], [-8.32, -7.29, 25.29], [-4.51, 2.06, 24.98], [-9.08, -2.61, 7.54], [-5.51, -5.22, 7.26], [-9.54, -4.57, 7.29], [-6.55, -5.87, 7.29], [-10.12, 0.0, 8.81], [-11.62, -2.61, 8.96], [-10.52, -2.1, 8.97], [-5.58, -8.34, 8.97], [-9.09, -2.61, 10.6], [-5.52, -5.22, 10.56], [-9.46, -4.75, 10.55], [-6.65, -5.69, 10.55], [-10.13, -0.0, 12.19], [-11.62, -2.61, 12.19], [-10.48, -2.16, 12.19], [-5.62, -8.28, 12.19], [-9.09, -2.61, 13.81], [-5.52, -5.22, 13.81], [-9.45, -4.77, 13.81], [-6.66, -5.67, 13.81], [-10.13, -0.0, 15.43], [-11.62, -2.61, 15.43], [-10.48, -2.16, 15.43], [-5.62, -8.28, 15.43], [-9.09, -2.61, 17.05], [-5.52, -5.22, 17.05], [-9.45, -4.77, 17.05], [-6.66, -5.67, 17.05], [-10.13, -0.0, 18.67], [-11.62, -2.61, 18.67], [-10.48, -2.16, 18.67], [-5.62, -8.28, 18.67], [-9.08, -2.61, 20.3], [-5.52, -5.22, 20.3], [-9.45, -4.77, 20.31], [-6.65, -5.68, 20.29], [-10.11, -0.01, 21.91], [-11.6, -2.61, 21.93], [-10.47, -2.16, 21.94], [-5.6, -8.29, 21.93], [-9.07, -2.62, 23.6], [-5.48, -5.23, 23.55], [-9.44, -4.77, 23.58], [-6.6, -5.72, 23.5], [-6.0, -10.38, 25.01], [-4.54, -7.79, 25.15], [-10.61, -2.05, 25.04], [-5.65, -8.35, 25.23], [-9.61, -2.16, 37.54], [-4.38, -5.58, 36.97], [-5.96, -7.67, 37.1], [-8.92, -0.11, 35.82], [-4.07, -5.56, 34.46], [-5.75, -7.69, 34.37], [-8.07, -2.0, 34.09], [-10.48, -2.24, 32.79], [-5.84, -7.69, 31.68], [-7.99, -2.0, 31.35], [-9.97, -0.23, 31.06], [-5.25, -5.72, 29.95], [-8.04, -2.0, 28.64], [-10.05, -0.3, 28.33], [-4.67, -7.63, 28.26], [-7.45, 0.02, 27.26], [-9.32, -6.07, 37.54], [-11.23, -4.27, 36.97], [-6.83, 4.07, 37.1], [-8.62, -4.02, 35.82], [-10.92, -4.25, 34.46], [-6.62, 4.06, 34.37], [-7.78, -5.91, 34.09], [-10.19, -6.15, 32.79], [-6.7, 4.03, 31.59], [-7.76, -5.87, 31.4], [-9.81, -4.15, 31.02], [-12.12, -4.85, 29.51], [-7.66, -5.91, 28.71], [-9.71, -4.05, 28.38], [-10.91, -6.24, 27.63], [-7.22, -3.97, 27.22], [-3.05, 0.45, 37.54], [-4.96, 2.25, 36.97], [-6.54, 0.16, 37.1], [-8.33, -7.94, 35.82], [-4.66, 2.27, 34.46], [-6.33, 0.14, 34.37], [-1.51, 0.61, 34.09], [-3.92, 0.37, 32.79], [-6.3, 0.12, 31.56], [-1.42, 0.65, 31.19], [-3.51, 2.4, 31.06], [-5.83, 2.45, 29.6], [-1.41, 0.55, 28.42], [-9.22, -8.05, 28.46], [-4.99, 0.31, 28.02], [-6.87, -7.63, 26.86], [-2.76, -3.46, 37.54], [-4.67, -1.66, 36.97], [-6.25, -3.76, 37.1], [-2.07, -1.42, 35.82], [-4.36, -1.65, 34.46], [-6.04, -3.77, 34.37], [-8.36, 1.92, 34.09], [-3.63, -3.54, 32.79], [-6.03, -3.76, 31.6], [-8.25, 1.89, 31.32], [-3.11, -1.5, 31.01], [-5.54, -1.74, 29.77], [-8.4, 1.83, 28.69], [-3.09, -1.54, 28.38], [-4.75, -3.69, 27.98], [-7.39, 3.78, 27.37]], "relaxed_positions_A": [[-4.02, -2.61, 7.54], [-7.59, -0.0, 7.26], [-4.48, -4.57, 7.29], [-8.63, -0.65, 7.29], [-5.06, 0.0, 8.81], [-6.55, -2.61, 8.96], [-5.45, -2.1, 8.97], [-7.66, -3.12, 8.97], [-4.02, -2.61, 10.6], [-7.6, -0.0, 10.56], [-4.39, -4.75, 10.55], [-8.73, -0.47, 10.55], [-5.06, 0.0, 12.19], [-6.56, -2.61, 12.19], [-5.42, -2.16, 12.19], [-7.7, -3.06, 12.19], [-4.03, -2.61, 13.81], [-7.6, 0.0, 13.81], [-4.38, -4.77, 13.81], [-8.73, -0.45, 13.81], [-5.06, 0.0, 15.43], [-6.56, -2.61, 15.43], [-5.42, -2.16, 15.43], [-7.7, -3.06, 15.43], [-4.03, -2.61, 17.05], [-7.6, 0.0, 17.05], [-4.38, -4.77, 17.05], [-8.73, -0.45, 17.05], [-5.06, 0.0, 18.67], [-6.56, -2.61, 18.67], [-5.42, -2.16, 18.67], [-7.7, -3.06, 18.67], [-4.02, -2.61, 20.31], [-7.59, 0.0, 20.3], [-4.37, -4.77, 20.32], [-8.73, -0.46, 20.31], [-5.06, 0.02, 21.9], [-6.54, -2.61, 21.92], [-5.41, -2.14, 21.91], [-7.68, -3.07, 21.94], [-4.0, -2.6, 23.59], [-7.58, 0.02, 23.56], [-4.36, -4.75, 23.61], [-8.68, -0.5, 23.59], [-7.98, -5.26, 25.02], [-6.48, -2.57, 25.1], [-5.44, -1.95, 25.01], [-7.54, -3.2, 25.15], [-6.09, 2.61, 7.54], [-2.53, -0.0, 7.26], [-6.55, 0.65, 7.29], [-3.56, -0.65, 7.29], [-13.11, -5.22, 8.81], [-8.63, 2.61, 8.96], [-7.53, 3.12, 8.97], [-2.59, -3.12, 8.97], [-6.1, 2.61, 10.6], [-2.53, -0.0, 10.56], [-6.47, 0.47, 10.55], [-3.66, -0.47, 10.55], [-7.14, 5.22, 12.19], [-8.63, 2.61, 12.19], [-7.5, 3.06, 12.19], [-2.63, -3.06, 12.19], [-6.1, 2.61, 13.81], [-2.53, 0.0, 13.81], [-6.46, 0.45, 13.81], [-3.67, -0.45, 13.81], [-7.14, 5.22, 15.43], [-8.63, 2.61, 15.43], [-7.5, 3.06, 15.43], [-2.63, -3.06, 15.43], [-6.1, 2.61, 17.05], [-2.53, 0.0, 17.05], [-6.46, 0.45, 17.05], [-3.67, -0.45, 17.05], [-7.14, 5.22, 18.67], [-8.63, 2.61, 18.67], [-7.5, 3.06, 18.67], [-2.63, -3.06, 18.67], [-6.11, 2.62, 20.31], [-2.53, 0.01, 20.29], [-6.46, 0.46, 20.3], [-3.66, -0.45, 20.29], [-5.97, -10.42, 21.9], [-1.48, -2.6, 21.93], [-7.5, 3.1, 21.96], [-2.61, -3.07, 21.91], [-6.09, 2.65, 23.61], [-2.51, 0.02, 23.52], [-6.48, 0.54, 23.53], [-3.63, -0.45, 23.5], [-10.05, -0.02, 25.2], [-1.47, -2.6, 25.13], [-7.53, 3.22, 25.21], [-2.51, -3.19, 25.03], [-7.01, -7.83, 7.54], [-10.58, -5.22, 7.26], [-1.49, 0.65, 7.29], [-11.61, -5.87, 7.29], [-8.04, -5.22, 8.81], [-9.54, -7.83, 8.96], [-8.44, -7.31, 8.97], [-4.67, 2.09, 8.97], [-7.01, -7.83, 10.6], [-10.58, -5.22, 10.56], [-1.4, 0.47, 10.55], [-11.71, -5.69, 10.55], [-8.05, -5.22, 12.19], [-3.57, 2.61, 12.19], [-8.41, -7.38, 12.19], [-4.71, 2.16, 12.19], [-7.01, -7.83, 13.81], [-10.58, -5.22, 13.81], [-1.39, 0.45, 13.81], [-11.72, -5.67, 13.81], [-8.05, -5.22, 15.43], [-3.57, 2.61, 15.43], [-8.41, -7.38, 15.43], [-4.71, 2.16, 15.43], [-7.01, -7.83, 17.05], [-10.58, -5.22, 17.05], [-1.39, 0.45, 17.05], [-11.72, -5.67, 17.05], [-8.05, -5.22, 18.67], [-3.57, 2.61, 18.67], [-8.41, -7.38, 18.67], [-4.71, 2.16, 18.67], [-7.01, -7.83, 20.3], [-10.58, -5.22, 20.3], [-1.39, 0.46, 20.3], [-11.72, -5.66, 20.3], [-8.03, -5.22, 21.9], [-9.54, -7.82, 21.92], [-8.4, -7.37, 21.94], [-4.71, 2.18, 21.9], [-6.98, -7.82, 23.55], [-10.56, -5.21, 23.57], [-1.39, 0.5, 23.55], [-11.7, -5.64, 23.57], [-5.06, 0.05, 25.03], [-9.43, -7.86, 25.14], [-8.32, -7.31, 25.23], [-4.53, 2.06, 25.0], [-9.08, -2.61, 7.54], [-5.51, -5.22, 7.26], [-9.54, -4.57, 7.29], [-6.55, -5.87, 7.29], [-10.12, 0.0, 8.81], [-11.62, -2.61, 8.96], [-10.52, -2.1, 8.97], [-5.58, -8.34, 8.97], [-9.09, -2.61, 10.6], [-5.52, -5.22, 10.56], [-9.46, -4.75, 10.55], [-6.65, -5.69, 10.55], [-10.13, 0.0, 12.19], [-11.62, -2.61, 12.19], [-10.48, -2.16, 12.19], [-5.62, -8.28, 12.19], [-9.09, -2.61, 13.81], [-5.52, -5.22, 13.81], [-9.45, -4.77, 13.81], [-6.66, -5.67, 13.81], [-10.13, 0.0, 15.43], [-11.62, -2.61, 15.43], [-10.48, -2.16, 15.43], [-5.62, -8.28, 15.43], [-9.09, -2.61, 17.05], [-5.52, -5.22, 17.05], [-9.45, -4.77, 17.05], [-6.66, -5.67, 17.05], [-10.13, 0.0, 18.67], [-11.62, -2.61, 18.67], [-10.48, -2.16, 18.67], [-5.62, -8.28, 18.67], [-9.08, -2.61, 20.32], [-5.51, -5.22, 20.3], [-9.44, -4.77, 20.31], [-6.65, -5.67, 20.28], [-10.11, -0.01, 21.95], [-11.59, -2.61, 21.93], [-10.46, -2.16, 21.94], [-5.59, -8.28, 21.93], [-9.04, -2.62, 23.64], [-5.48, -5.22, 23.55], [-9.42, -4.77, 23.57], [-6.6, -5.71, 23.49], [-5.97, -10.37, 25.05], [-4.51, -7.8, 25.15], [-10.56, -2.07, 25.06], [-5.64, -8.32, 25.22], [-9.68, -2.15, 37.52], [-4.45, -5.57, 36.96], [-6.03, -7.66, 37.08], [-8.98, -0.1, 35.8], [-4.14, -5.55, 34.44], [-5.81, -7.67, 34.36], [-8.14, -1.99, 34.07], [-10.55, -2.23, 32.77], [-5.92, -7.71, 31.68], [-8.07, -2.03, 31.31], [-10.0, -0.23, 31.06], [-5.27, -5.73, 30.0], [-8.01, -1.98, 28.55], [-10.04, -0.32, 28.36], [-4.7, -7.64, 28.31], [-7.47, 0.12, 27.3], [-9.39, -6.06, 37.52], [-11.3, -4.26, 36.96], [-6.9, 4.08, 37.08], [-8.69, -4.01, 35.8], [-10.99, -4.24, 34.44], [-6.69, 4.07, 34.36], [-7.84, -5.9, 34.07], [-10.25, -6.14, 32.77], [-6.8, 4.07, 31.55], [-7.82, -5.87, 31.4], [-9.87, -4.13, 31.0], [-12.14, -4.91, 29.44], [-7.68, -5.91, 28.72], [-9.73, -4.01, 28.4], [-10.85, -6.26, 27.6], [-7.23, -4.02, 27.22], [-3.12, 0.46, 37.52], [-5.03, 2.26, 36.96], [-6.61, 0.17, 37.08], [-8.4, -7.93, 35.8], [-4.72, 2.28, 34.44], [-6.4, 0.15, 34.36], [-1.58, 0.62, 34.07], [-3.99, 0.38, 32.77], [-6.41, 0.1, 31.59], [-1.54, 0.68, 30.97], [-3.62, 2.39, 31.07], [-5.88, 2.48, 29.61], [-1.39, 0.54, 28.26], [-9.23, -8.09, 28.54], [-5.05, 0.32, 28.09], [-6.89, -7.61, 26.88], [-2.83, -3.45, 37.52], [-4.74, -1.65, 36.96], [-6.32, -3.75, 37.08], [-2.13, -1.4, 35.8], [-4.43, -1.63, 34.44], [-6.11, -3.76, 34.36], [-8.43, 1.93, 34.07], [-3.7, -3.53, 32.77], [-6.11, -3.78, 31.61], [-8.36, 1.92, 31.33], [-3.19, -1.47, 31.01], [-5.56, -1.79, 29.83], [-8.48, 1.9, 28.7], [-3.12, -1.46, 28.41], [-4.74, -3.71, 27.95], [-7.33, 3.76, 27.32]], "largest_force_eV_per_A": 0.036}, "notes_on_the_results": {"warnings": ["Alone, the slab of RhTe has rearranged, moving an atom of Rh by 2.1 Å. Its bare levels are that slab's, and the work is measured against it."]}, "run_times": ["structure search with the learned potential PET-MAD and D3 (256 atoms): 1,322 s on 16 vCPUs (AMD EPYC).", "r²SCAN+rVV10 potentials and edges of a bulk crystal in our DFT code (4 atoms): 4 s on 16 vCPUs (AMD EPYC).", "HSE06 band edges of a bulk crystal in our DFT code (4 atoms): 6 s on 16 vCPUs (AMD EPYC).", "r²SCAN+rVV10 relaxation of a slab in our DFT code, 5 runs (64 to 256 atoms): 120 to 1,214 s each on 16 vCPUs (AMD EPYC, Intel Xeon).", "r²SCAN+rVV10 single point of a slab in our DFT code, 2 runs (256 atoms): 299 to 729 s each on 60 vCPUs (AMD EPYC, Intel Xeon).", "r²SCAN+rVV10 single point of a slab in our DFT code, 3 runs (64 to 192 atoms): 72 to 218 s each on 16 vCPUs (AMD EPYC)."]}